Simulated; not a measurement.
{"formula": "Fr2(OH)Cl", "space_group": "P2_1/m", "property": "band gap", "method": {"name": "HSE06, without phonons or spin–orbit coupling, but for the values that name the coupling", "program": "dft", "known_error": "In our tests on crystals other than halides to which it gave 4 to 6 eV, HSE06 missed 14 measured band gaps by 0.4 eV on average, nearly always too narrow, and 28 edges of absorption by as much, either way."}, "notes": ["The change that spin–orbit coupling makes to the gap is from HSE06 made self-consistent with it.", "Coordinates of k are in the reciprocal axes of the conventional cell.", "The remaining notes are on the crystal's structure and ground state.", "Nearly all the compounds of Fr from which the hull is built are copies of like elements' compounds, so a missing competing phase is likelier than usual."], "structure": {"cell": {"a": 6.946, "b": 4.741, "c": 9.3, "beta": 108.63}, "sites": [["Fr", "2e", 0.2121, 0.25, 0.3946], ["Fr", "2e", 0.2315, 0.25, 0.9564], ["O", "2e", 0.7936, 0.25, 0.8262], ["H", "2e", 0.647, 0.25, 0.7866], ["Cl", "2e", 0.6723, 0.25, 0.3028]], "relaxed_in": "r²SCAN+rVV10", "starting_structure": "a guess, made by putting other elements into another crystal's structure, with its cell estimated from like compounds, by learned potentials and a fit to DFT's volumes"}, "values": {"band_gap_eV": 4.5, "gap_type": "indirect", "valence_top_at": "zone-boundary point k = (0.5, 0.5, 0)", "conduction_bottom_at": "Γ", "least_direct_gap_eV": 4.75, "least_direct_gap_at": "Γ", "band_gap_with_spin_orbit_eV": 4.4, "least_direct_gap_with_spin_orbit_eV": 4.64}, "ground_state": {"method": "r²SCAN+rVV10", "program": "dft", "energy_above_hull_meV_per_atom": 22, "band_gap_eV": 3.54, "band_gap_with_spin_orbit_eV": 3.47, "magnetic_order": "none"}, "run_times": {"this_property": ["HSE06 single point with band energies, 2 runs (10 atoms): 11 s (24 k-points, bands at 4 k-points) and 13 s (12 k-points, bands at 1 k-point) on 16 vCPUs (Intel Xeon).", "HSE06+SOC single point with band energies (10 atoms, 12 k-points, bands at 1 k-point): 2.6 min on 32 vCPUs (AMD EPYC).", "Together these used 91 vCPU-minutes."]}}